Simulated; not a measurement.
{"title": "Diffusion of Rh through W₂C, as an interstitial", "series": ["Guests in W₂C, between the sites", "Rh in conducting carbides, between the sites"], "method": "Plane-wave PAW DFT in our DFT code, in a neutral periodic cell of the ideal crystal, of fixed size, at 0 K, with no zero-point energy or spin–orbit coupling. The learned potential PET-OMat-S 1.0 proposed starting structures, and gives none of the values. r²SCAN relaxed them with quicker settings: a 2×2×2 k-mesh, a smearing of 0.2 eV, coarser grids, larger cores for a host's late metals, and plane waves that fade out around 390 eV. r²SCAN's energies are single points at those structures, on a 6×6×6 mesh (interpolated from a coarser one) with that cutoff at 450 eV and a search for lower electronic and magnetic states, and are extrapolated from a smearing of 0.1 eV to none. PBEsol, RPBE and optB86b-vdW gave single points on the coarse mesh, with spin only where r²SCAN has moments and with those structures stretched to each one's own lattice, and take r²SCAN's correction for the mesh.", "search": "The potential found 16 forms and tried 43 paths between them. r²SCAN then made 14 relaxations, screened the saddles that could matter by single points, and made 4 climbing-image elastic bands, from bent starts. No saddle's vibrations were calculated. The search lets the guest push out a host atom that stays near, but adds no other defect to the ideal crystal. This is diffusion through the perfect lattice, while in a real film grain boundaries are often much faster.", "definitions": "The migration barrier is the highest saddle of the lowest path found on which the guest can travel without end, over the defect's lowest form. The highest saddle over the guest's own element is the solution energy plus the barrier. The guest comes from face-centred cubic Rh. The host's formation energy takes its carbon from diamond. A relaxation volume is by how much the defect would swell the crystal at a fixed shape (which the bulk modulus also assumes), and directions are on the conventional cell's three axes.", "known_errors": "Interstitials' barriers in compounds haven't been checked against measurements. In tests, a final mesh 1.6 times as dense moved 9 barriers by 0.01 eV on average (0.4% of their size, and 0.03 eV at most), and 21 vacancies' formation energies by 0.03 eV on average (1.4% of their size, and 0.13 eV at most). Cells of twice the size moved 14 barriers by 0.09 eV on average (3.0% of their size, and 0.39 eV at most), and 12 vacancies' formation energies by 0.07 eV on average (2.3% of their size, and 0.29 eV at most). VASP in our DFT code's place moved 7 barriers by 0.01 eV on average (0.3% of their size, and 0.02 eV at most), and 4 vacancies' formation energies by 0.01 eV on average (0.3% of their size, and 0.02 eV at most). The search can miss a lower path or form. Of 53 routes that a test searched again, twice as hard and with other potentials, 4 ended with a saddle or a resting form over 0.1 eV lower, and 2 with one that much higher, by up to 23% of the barrier. ", "host": {"name": "W₂C", "structure": "ε-Fe₂N type, a hexagonal metal with half its octahedral holes filled", "space_group": "P-31m (162)", "r²SCAN lattice constants, Å": [5.226, 5.226, 4.745], "r²SCAN bulk modulus, GPa": 352, "supercell": "108 sites, at least 11.48 Å from their images", "formation energy, eV per atom": {"r²SCAN": -0.03, "PBEsol": -0.08, "RPBE": -0.05, "optB86b-vdW": -0.07}, "r²SCAN mean Bader charges, e": {"W": 0.89, "C": -1.78}, "r²SCAN chemical potentials, in eV from the pure elements'": {"W-rich": {"W": 0.0, "C": -0.08}, "C-rich": {"W": -0.04, "C": 0.0}}}, "values": {"migration barrier, eV": {"r²SCAN": 1.54, "PBEsol": 1.5, "RPBE": 1.43, "optB86b-vdW": 1.49}, "solution energy, eV": {"r²SCAN": 3.96, "PBEsol": 4.02, "RPBE": 4.03, "optB86b-vdW": 3.83}, "highest saddle over the guest's own element, eV": {"r²SCAN": 5.5, "PBEsol": 5.52, "RPBE": 5.46, "optB86b-vdW": 5.31}, "directions": "That barrier is for travel within the (0 0 1) plane or any equivalent.", "migration barrier in all three dimensions, eV": {"r²SCAN": 2.48, "PBEsol": 2.69, "RPBE": 2.36, "optB86b-vdW": 2.63}, "agreement": "r²SCAN, PBEsol, RPBE and optB86b-vdW put the migration barrier from 1.43 to 1.54 eV, a spread of 7% of r²SCAN's value."}, "rates": {"about": "Each is log₁₀ of a rate in s⁻¹, as ν exp(−E/kT) with that functional's energy. ν is 3.1 THz, the frequency in a sine-shaped well of the limiting hop's r²SCAN height, length and mass. That leaves out the entropy and the number of equivalent hops, which can add two or more decades, and an error of 0.1 eV is 0.75 decades at 400 °C.", "one interstitial's passages over the highest saddle": {"100 °C": {"r²SCAN": -8.3, "PBEsol": -7.8, "RPBE": -6.9, "optB86b-vdW": -7.6}, "400 °C": {"r²SCAN": 1.0, "PBEsol": 1.2, "RPBE": 1.8, "optB86b-vdW": 1.4}, "800 °C": {"r²SCAN": 5.3, "PBEsol": 5.4, "RPBE": 5.8, "optB86b-vdW": 5.5}}}, "the lowest form, in r²SCAN": {"form": "The guest lies off the sites, 2.11 Å from the nearest.", "guest's nearest atoms' distances, Å": {"C": [2.15, 2.15], "W": [2.49, 2.49, 2.49, 2.49, 2.49, 2.49]}, "guest's Bader charge, e": -0.46, "guest's Bader volume, Å³": 13.6, "guest's moment, μB": 0.0, "relaxation volume, Å³": 13.6, "atoms around the guest (x y z from it, Å)": "C 0.00 0.00 -2.15; C 0.00 0.00 2.15; W -1.04 1.79 -1.39; W 1.04 1.79 1.39; W -2.07 0.00 1.39; W 2.07 0.00 -1.39; W -1.04 -1.80 -1.39; W 1.03 -1.80 1.39; C 0.00 3.02 0.00; C -2.62 1.51 0.00; C 2.62 1.51 0.00; C -2.62 -1.51 0.00; C 2.62 -1.51 0.00; C 0.00 -3.02 0.00"}, "the highest saddle, in r²SCAN": {"on a hop in which": "the guest moves 1.48 Å", "guest's nearest atoms' distances, Å": {"C": [2.27, 2.42, 2.42], "W": [2.33, 2.5, 2.68, 2.68, 2.7, 2.7]}, "guest's Bader charge, e": -0.52, "guest's Bader volume, Å³": 14.4, "guest's moment, μB": 0.0, "relaxation volume, Å³": 14.9, "atoms around the guest (x y z from it, Å)": "C -2.24 0.00 -0.34; W -1.55 0.00 1.73; C 0.31 -1.50 1.87; C 0.31 1.50 1.87; W 1.53 0.00 -1.98; W -1.43 -1.45 -1.75; W -1.43 1.45 -1.75; W 2.13 -1.52 0.64; W 2.13 1.52 0.64; C 3.02 0.00 -0.51; W -0.52 -2.96 0.64; W -0.52 2.96 0.64; W 1.22 0.00 2.99; C 0.38 -1.50 -2.93; C 0.38 1.50 -2.93"}, "path": {"about": "Energies here are r²SCAN's with the quicker settings, over form A, which is the lowest with the final ones. These hops can be repeated without end, and each round advances the guest by 2.61 Å along [0 1 0] on average.", "forms": {"A": {"energy, eV": 0.0, "form": "The guest lies off the sites, 2.11 Å from the nearest."}, "B": {"energy, eV": 1.17, "form": "The guest lies off the sites, 1.47 Å from the nearest. Empty or shared site: W (1.5 Å from the guest). An atom of W (2.3 Å from the guest) lies off the sites, 2.1 Å from an atom of C."}, "C": {"energy, eV": 1.35, "form": "The guest lies off the sites, 2.08 Å from the nearest."}}, "hops": [{"from": "B", "to": "C", "in which": "the guest moves 0.77 Å", "top, eV": 1.35}, {"from": "C", "to": "B", "in which": "the guest moves 0.77 Å", "top, eV": 1.35}, {"from": "B", "to": "B", "in which": "the guest moves 1.48 Å", "top, eV": 1.63}]}, "run_times": ["r²SCAN relaxation of the perfect supercell, in our DFT code (108 atoms): 67 s on 16 vCPUs (AMD EPYC).", "r²SCAN single points at the full cutoff, on the fine mesh with a search for lower electronic states, and on the coarse mesh, in our DFT code (108 atoms): 324 s on 32 vCPUs (AMD EPYC).", "single points in PBEsol, RPBE, optB86b-vdW, in our DFT code (108 atoms): 104 s on 8 vCPUs (AMD EPYC).", "relaxations of a reference crystal or molecule in each functional, in our DFT code, 8 runs (1 to 9 atoms): 5 to 50 s each on 8 vCPUs (AMD EPYC).", "a search for forms and paths with the learned potential PET-OMat-S 1.0, which only proposes structures (109 atoms): 843 s on 8 vCPUs (AMD EPYC).", "a stretch of the search for the lowest path, which is many r²SCAN relaxations and elastic bands, in our DFT code (109 atoms): 140 s on one H100.", "r²SCAN single points at the full cutoff, on the fine mesh with a search for lower electronic states, and on the coarse mesh, in our DFT code, 4 runs (109 atoms): 32 to 37 s each on one H100.", "single points in PBEsol, RPBE, optB86b-vdW, in our DFT code (109 atoms): 25 s on one H100."]}